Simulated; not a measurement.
{"material": "P6₃mc AlN(10-10) on P-3m1 HfSe₂(0001)", "family": "junctions of semiconductors and insulators", "design": {"substrate": "HfSe2", "film": "AlN", "fit": 1}, "method": "One abrupt interface between two stoichiometric slabs in vacuum, at 0 K, with the film strained to the substrate. Indices are on the axes of each space group's standard setting. Each crystal was relaxed beforehand in r²SCAN+rVV10 in VASP. The learned potential PET-MAD ranked its faces and endings, and with D3 chose the arrangement, and but for magnetic metals and some other magnets set the film's thinning and inner displacements and each slab's far face, which DFT holds as they are. r²SCAN+rVV10 in our DFT code (PAW, 480 eV, dipole correction) relaxed up to 6 Å on each side of the interface, and the same atoms of each slab alone, for up to three pairs of endings. The values are those of the pair with the highest work of separation less the cost of its two cuts, which is the potential's less what the bare slabs gain in DFT. Band edges are those of the unstrained bulk crystals in HSE06, plus any spin–orbit shift from r²SCAN in VASP, lined up by the atoms' potentials in each slab's middle, and followed to the interface along any field there.", "check_against_measurements": {"summary": "The valence offsets were compared with published measurements on 103 pairs, whatever face was measured, and the conduction offsets on 40, many of them derived from measured gaps. They were 0.91 and 0.93 eV off (root mean square). Half of the valence offsets were within 0.38 eV, but 19 missed by over 1 eV, and the worst by 3.9 eV. Sorted afterwards, those with a face that is said to be made neutral by a partly filled plane, or with a warning of a field, did no better than predicting no change, and those with a gap of over 6 eV were about 1.2 eV off. The work and the dipole are unchecked. About a fifth of the library was added after this comparison: most of its magnets, ordered alloys and semimetals, every crystal of over 24 atoms, and those with Pr, Nd or a noble gas.", "properties": {"valence offset": {"bar": "missed, with a mean error in a change of 0.92 eV, against a bar of 0.35 and 1.76 for predicting no change", "least_change_taken_as_resolved": "0.95 eV"}, "conduction offset": {"bar": "missed, with a mean error in a change of 0.70 eV, against a bar of 0.35 and 1.42 for predicting no change", "least_change_taken_as_resolved": "0.95 eV"}}}, "warnings": ["Nothing tests how far the two crystals would react in time, or whether this interface could be grown. Other faces, endings or oxygen contents can give very different values."], "substrate": {"formula": "HfSe2", "space_group": "P-3m1", "lattice_lengths_A": [3.755, 3.755, 6.19], "face": "(0001)", "cells_in_the_ending": 1, "outer_planes_before_relaxing": "Se, Hf at 1.6 Å", "on_the_relaxed_bare_face": "each element's outermost atom lies at a depth of 0.0 Å for Se and 1.5 Å for Hf", "hse06_gap_eV": 1.0, "r2scan_rvv10_gap_without_spin_orbit_coupling_eV": 0.78, "spin_orbit_coupling_included": true, "bare_ionisation_energy_eV": 5.87, "bare_electron_affinity_eV": 4.87}, "film": {"formula": "AlN", "space_group": "P6_3mc", "lattice_lengths_A": [3.102, 3.102, 4.972], "face": "(10-10)", "cells_in_the_ending": 1, "outer_planes_before_relaxing": "AlN, AlN at 0.9 Å, AlN at 2.7 Å", "on_the_relaxed_bare_face": "each element's outermost atom lies at a depth of 0.0 Å for N and 0.2 Å for Al", "note": "The lattice lengths are the unstrained crystal's, and the bare levels the strained film's.", "hse06_gap_eV": 5.64, "r2scan_rvv10_gap_without_spin_orbit_coupling_eV": 4.88, "spin_orbit_coupling_included": false, "bare_ionisation_energy_eV": 6.9, "bare_electron_affinity_eV": 1.25}, "fit": "6 cells of AlN(10-10) on 8 of HfSe₂(0001), with [1-210] along [1-100], in 97.7 Å² and 264 atoms; the film is strained by +4.8% and +0.7% in the plane and −1.7% along its normal", "values": {"valence_offset_eV": -0.95, "conduction_offset_eV": 3.7, "work_of_separation_J_per_m2": 0.45, "shortest_distance_across_A": 2.71, "interface_dipole_eV": 0.08, "alignment": "straddling (type I), with the lower conduction edge in HfSe₂ and the higher valence edge in HfSe₂"}, "standard_errors": {}, "definitions": {"valence_offset_eV": "The film's valence edge less the substrate's.", "conduction_offset_eV": "The film's conduction edge less the substrate's.", "work_of_separation_J_per_m2": "The energy to part the interface into two relaxed slabs, with the film still strained.", "shortest_distance_across_A": "The shortest distance between an atom of the substrate and one of the film.", "interface_dipole_eV": "How far joining raises the film's levels against the substrate's, from where a common vacuum level puts them."}, "search": ["the learned potential PET-MAD, with D3's dispersion, relaxed 32 placings, and has a work of separation of 0.57 J/m² for this one", "HfSe₂ ends, before relaxing and in one cell of its face, in Se, Hf at 1.6 Å", "AlN ends, before relaxing and in one cell of its face, in AlN, AlN at 0.9 Å, AlN at 2.7 Å"], "other_endings": [], "bonding": "shortest distance across 2.71 Å (Al–Se, the film's atom first); contacts within 1.17 times their covalent radii and 0.7 Å of both atoms' shortest: Al–Se 3.1 per nm² at 2.71–2.80 Å", "structure": {"cell_A": [[0.0, 6.503, 0.0], [-15.019, 0.0, 0.0], [0.0, 0.0, 56.0]], "symbols": "Se Hf Se Se Hf Se Se Hf Se Se Hf Se Se Hf Se Se Hf Se Se Hf Se Se Hf Se Se Hf Se Se Hf Se Se Hf Se Se Hf Se Se Hf Se Se Hf Se Se Hf Se Se Hf Se Se Hf Se Se Hf Se Se Hf Se Se Hf Se Se Hf Se Se Hf Se Se Hf Se Se Hf Se Se Hf Se Se Hf Se Se Hf Se Se Hf Se Se Hf Se Se Hf Se Se Hf Se Se Hf Se Al N Al N Al N Al N Al N Al N Al N Al N Al N Al N Al N Al N Al N Al N Al N Al N Al N Al N Al N Al N Al N Al N Al N Al N Al N Al N Al N Al N Al N Al N Al N Al N Al N Al N Al N Al N Al N Al N Al N Al N Al N Al N Al N Al N Al N Al N Al N Al N Al N Al N Al N Al N Al N Al N Al N Al N Al N Al N Al N Al N Al N Al N Al N Al N Al N Al N Al N Al N Al N Al N Al N Al N Al N Al N Al N Al N Al N Al N Al N Al N Al N Al N Al N Al N", "substrate_atoms": 96, "positions_from_the_learned_potential_A": [[-9.39, 1.08, 7.58], [-11.27, 6.5, 9.14], [-11.27, 2.17, 10.69], [-9.39, 1.08, 13.79], [-11.26, -0.0, 15.35], [-11.26, 2.17, 16.9], [-9.39, 1.08, 19.98], [-11.26, -0.0, 21.54], [-11.26, 2.17, 23.09], [-9.4, 1.08, 26.17], [-11.3, 6.48, 27.69], [-11.22, 2.17, 29.3], [-11.27, 4.33, 7.58], [-13.15, 3.25, 9.14], [-13.14, 5.42, 10.69], [-11.26, 4.34, 13.79], [-13.14, 3.25, 15.35], [-13.14, 5.42, 16.9], [-11.26, 4.34, 19.98], [-13.14, 3.25, 21.54], [-13.14, 5.42, 23.09], [-11.28, 4.31, 26.18], [-13.16, 3.3, 27.76], [-13.16, 5.44, 29.25], [-5.63, 1.08, 7.58], [-7.51, 6.5, 9.14], [-7.51, 2.17, 10.69], [-5.63, 1.08, 13.79], [-7.51, -0.0, 15.35], [-7.51, 2.17, 16.9], [-5.63, 1.08, 19.98], [-7.51, -0.0, 21.54], [-7.51, 2.17, 23.09], [-5.65, 1.04, 26.18], [-7.56, 0.03, 27.75], [-7.51, 2.18, 29.25], [-7.51, 4.33, 7.58], [-9.39, 3.25, 9.14], [-9.39, 5.42, 10.69], [-7.51, 4.34, 13.79], [-9.39, 3.25, 15.35], [-9.39, 5.42, 16.9], [-7.51, 4.34, 19.98], [-9.39, 3.25, 21.54], [-9.39, 5.42, 23.09], [-7.51, 4.38, 26.18], [-9.35, 3.27, 27.7], [-9.46, 5.41, 29.34], [-1.88, 1.08, 7.58], [-3.76, 6.5, 9.14], [-3.76, 2.17, 10.69], [-1.88, 1.08, 13.79], [-3.75, -0.0, 15.35], [-3.75, 2.17, 16.9], [-1.88, 1.08, 19.98], [-3.75, -0.0, 21.54], [-3.75, 2.17, 23.09], [-1.87, 1.09, 26.16], [-3.73, 0.04, 27.72], [-3.78, 2.17, 29.28], [-3.76, 4.33, 7.58], [-5.64, 3.25, 9.14], [-5.63, 5.42, 10.69], [-3.75, 4.34, 13.79], [-5.63, 3.25, 15.35], [-5.63, 5.42, 16.9], [-3.75, 4.34, 19.98], [-5.63, 3.25, 21.54], [-5.63, 5.42, 23.09], [-3.77, 4.37, 26.18], [-5.64, 3.21, 27.69], [-5.62, 5.42, 29.33], [-13.14, 1.08, 7.58], [-0.0, 6.5, 9.14], [-0.0, 2.17, 10.69], [-13.14, 1.08, 13.79], [0.0, 0.0, 15.35], [-0.0, 2.17, 16.9], [-13.14, 1.08, 19.98], [0.0, 0.0, 21.54], [-0.0, 2.17, 23.09], [-13.15, 1.14, 26.18], [-15.0, 6.48, 27.68], [-0.05, 2.16, 29.34], [-0.0, 4.33, 7.58], [-1.88, 3.25, 9.14], [-1.88, 5.42, 10.69], [-0.0, 4.34, 13.79], [-1.88, 3.25, 15.35], [-1.88, 5.42, 16.9], [-0.0, 4.34, 19.98], [-1.88, 3.25, 21.54], [-1.88, 5.42, 23.09], [-0.0, 4.3, 26.16], [-1.92, 3.26, 27.69], [-1.83, 5.42, 29.26], [-3.51, 0.48, 48.26], [-5.27, 0.48, 48.42], [-5.86, 5.36, 47.74], [-7.78, 5.36, 47.71], [-3.41, 5.36, 45.85], [-5.31, 5.36, 45.86], [-5.88, 3.74, 45.04], [-7.81, 3.74, 45.06], [-3.4, 0.48, 43.25], [-5.31, 0.48, 43.24], [-5.9, 5.36, 42.4], [-7.82, 5.36, 42.41], [-3.4, 5.36, 40.61], [-5.31, 5.36, 40.6], [-5.9, 3.74, 39.75], [-7.82, 3.74, 39.77], [-3.4, 0.48, 37.97], [-5.31, 0.48, 37.95], [-5.9, 5.36, 37.11], [-7.82, 5.36, 37.13], [-3.38, 5.36, 35.33], [-5.3, 5.36, 35.31], [-5.91, 3.75, 34.5], [-7.81, 3.73, 34.54], [-3.35, 0.5, 32.68], [-5.27, 0.49, 32.65], [-5.96, 5.36, 31.96], [-7.75, 5.36, 32.04], [-13.52, 0.48, 48.26], [-0.27, 0.48, 48.42], [-0.85, 5.36, 47.74], [-2.78, 5.36, 47.71], [-13.42, 5.36, 45.85], [-0.3, 5.36, 45.86], [-0.88, 3.74, 45.04], [-2.8, 3.74, 45.06], [-13.41, 0.48, 43.25], [-0.31, 0.48, 43.24], [-0.89, 5.36, 42.4], [-2.81, 5.36, 42.41], [-13.41, 5.36, 40.61], [-0.31, 5.36, 40.6], [-0.89, 3.74, 39.75], [-2.81, 3.74, 39.77], [-13.41, 0.48, 37.97], [-0.31, 0.48, 37.95], [-0.89, 5.36, 37.11], [-2.81, 5.36, 37.13], [-13.4, 5.36, 35.33], [-0.3, 5.36, 35.3], [-0.9, 3.73, 34.49], [-2.8, 3.73, 34.54], [-13.36, 0.48, 32.68], [-0.26, 0.47, 32.64], [-1.02, 5.36, 32.06], [-2.8, 5.36, 32.06], [-8.51, 0.48, 48.26], [-10.28, 0.48, 48.42], [-10.87, 5.36, 47.74], [-12.79, 5.36, 47.71], [-8.41, 5.36, 45.85], [-10.32, 5.36, 45.86], [-10.89, 3.74, 45.04], [-12.81, 3.74, 45.06], [-8.4, 0.48, 43.25], [-10.32, 0.48, 43.24], [-10.91, 5.36, 42.4], [-12.82, 5.36, 42.41], [-8.4, 5.36, 40.61], [-10.32, 5.36, 40.6], [-10.91, 3.74, 39.75], [-12.82, 3.74, 39.77], [-8.4, 0.48, 37.97], [-10.32, 0.48, 37.95], [-10.91, 5.36, 37.11], [-12.82, 5.36, 37.13], [-8.39, 5.36, 35.33], [-10.31, 5.36, 35.3], [-10.92, 3.73, 34.49], [-12.82, 3.74, 34.54], [-8.36, 0.47, 32.68], [-10.27, 0.5, 32.64], [-10.92, 5.36, 32.04], [-12.72, 5.36, 32.02], [-3.51, 3.74, 48.26], [-5.27, 3.74, 48.42], [-5.86, 2.11, 47.74], [-7.78, 2.11, 47.71], [-3.41, 2.11, 45.85], [-5.31, 2.11, 45.86], [-5.88, 0.48, 45.04], [-7.81, 0.48, 45.06], [-3.4, 3.74, 43.25], [-5.31, 3.74, 43.24], [-5.9, 2.11, 42.4], [-7.82, 2.11, 42.41], [-3.4, 2.11, 40.61], [-5.31, 2.11, 40.6], [-5.9, 0.48, 39.75], [-7.82, 0.48, 39.77], [-3.4, 3.74, 37.97], [-5.31, 3.74, 37.95], [-5.9, 2.11, 37.11], [-7.82, 2.11, 37.13], [-3.38, 2.11, 35.33], [-5.31, 2.11, 35.3], [-5.91, 0.47, 34.5], [-7.81, 0.48, 34.54], [-3.35, 3.72, 32.68], [-5.27, 3.73, 32.65], [-5.98, 2.11, 32.12], [-7.76, 2.11, 32.05], [-13.52, 3.74, 48.26], [-0.27, 3.74, 48.42], [-0.85, 2.11, 47.74], [-2.78, 2.11, 47.71], [-13.42, 2.11, 45.85], [-0.3, 2.11, 45.86], [-0.88, 0.48, 45.04], [-2.8, 0.48, 45.06], [-13.41, 3.74, 43.25], [-0.31, 3.74, 43.24], [-0.89, 2.11, 42.4], [-2.81, 2.11, 42.41], [-13.41, 2.11, 40.61], [-0.31, 2.11, 40.6], [-0.89, 0.48, 39.75], [-2.81, 0.48, 39.77], [-13.41, 3.74, 37.97], [-0.31, 3.74, 37.95], [-0.89, 2.11, 37.11], [-2.81, 2.11, 37.13], [-13.39, 2.11, 35.32], [-0.3, 2.11, 35.3], [-0.9, 0.49, 34.49], [-2.8, 0.49, 34.54], [-13.36, 3.74, 32.68], [-0.26, 3.75, 32.63], [-0.91, 2.11, 31.96], [-2.71, 2.11, 32.02], [-8.51, 3.74, 48.26], [-10.28, 3.74, 48.42], [-10.87, 2.11, 47.74], [-12.79, 2.11, 47.71], [-8.41, 2.11, 45.85], [-10.32, 2.11, 45.86], [-10.89, 0.48, 45.04], [-12.81, 0.48, 45.06], [-8.4, 3.74, 43.25], [-10.32, 3.74, 43.24], [-10.91, 2.11, 42.4], [-12.82, 2.11, 42.41], [-8.4, 2.11, 40.61], [-10.32, 2.11, 40.6], [-10.91, 0.48, 39.75], [-12.82, 0.48, 39.77], [-8.4, 3.74, 37.97], [-10.32, 3.74, 37.95], [-10.91, 2.11, 37.11], [-12.82, 2.11, 37.13], [-8.39, 2.11, 35.33], [-10.31, 2.11, 35.3], [-10.92, 0.49, 34.49], [-12.82, 0.48, 34.54], [-8.36, 3.74, 32.68], [-10.27, 3.72, 32.64], [-11.02, 2.11, 31.98], [-12.81, 2.11, 32.04]], "relaxed_positions_A": [[-9.39, 1.08, 7.58], [-11.27, 6.5, 9.14], [-11.27, 2.17, 10.69], [-9.39, 1.08, 13.79], [-11.26, 0.0, 15.35], [-11.26, 2.17, 16.9], [-9.39, 1.08, 19.98], [-11.26, 0.0, 21.54], [-11.26, 2.17, 23.09], [-9.41, 1.09, 26.15], [-11.3, 6.49, 27.69], [-11.22, 2.18, 29.28], [-11.27, 4.33, 7.58], [-13.15, 3.25, 9.14], [-13.14, 5.42, 10.69], [-11.26, 4.34, 13.79], [-13.14, 3.25, 15.35], [-13.14, 5.42, 16.9], [-11.26, 4.34, 19.98], [-13.14, 3.25, 21.54], [-13.14, 5.42, 23.09], [-11.27, 4.33, 26.16], [-13.15, 3.31, 27.75], [-13.15, 5.45, 29.26], [-5.63, 1.08, 7.58], [-7.51, 6.5, 9.14], [-7.51, 2.17, 10.69], [-5.63, 1.08, 13.79], [-7.51, 0.0, 15.35], [-7.51, 2.17, 16.9], [-5.63, 1.08, 19.98], [-7.51, 0.0, 21.54], [-7.51, 2.17, 23.09], [-5.64, 1.06, 26.17], [-7.55, 0.05, 27.72], [-7.52, 2.19, 29.24], [-7.51, 4.33, 7.58], [-9.39, 3.25, 9.14], [-9.39, 5.42, 10.69], [-7.51, 4.34, 13.79], [-9.39, 3.25, 15.35], [-9.39, 5.42, 16.9], [-7.51, 4.34, 19.98], [-9.39, 3.25, 21.54], [-9.39, 5.42, 23.09], [-7.49, 4.4, 26.16], [-9.35, 3.27, 27.68], [-9.42, 5.43, 29.3], [-1.88, 1.08, 7.58], [-3.76, 6.5, 9.14], [-3.76, 2.17, 10.69], [-1.88, 1.08, 13.79], [-3.75, 0.0, 15.35], [-3.75, 2.17, 16.9], [-1.88, 1.08, 19.98], [-3.75, 0.0, 21.54], [-3.75, 2.17, 23.09], [-1.86, 1.11, 26.15], [-3.72, 0.05, 27.71], [-3.76, 2.19, 29.27], [-3.76, 4.33, 7.58], [-5.64, 3.25, 9.14], [-5.63, 5.42, 10.69], [-3.75, 4.34, 13.79], [-5.63, 3.25, 15.35], [-5.63, 5.42, 16.9], [-3.75, 4.34, 19.98], [-5.63, 3.25, 21.54], [-5.63, 5.42, 23.09], [-3.79, 4.38, 26.16], [-5.64, 3.22, 27.7], [-5.62, 5.44, 29.31], [-13.14, 1.08, 7.58], [-0.0, 6.5, 9.14], [-0.0, 2.17, 10.69], [-13.14, 1.08, 13.79], [0.0, 0.0, 15.35], [0.0, 2.17, 16.9], [-13.14, 1.08, 19.98], [0.0, 0.0, 21.54], [0.0, 2.17, 23.09], [-13.15, 1.15, 26.18], [-15.0, 6.49, 27.7], [-0.04, 2.18, 29.33], [-0.0, 4.33, 7.58], [-1.88, 3.25, 9.14], [-1.88, 5.42, 10.69], [0.0, 4.34, 13.79], [-1.88, 3.25, 15.35], [-1.88, 5.42, 16.9], [0.0, 4.34, 19.98], [-1.88, 3.25, 21.54], [-1.88, 5.42, 23.09], [-0.0, 4.32, 26.16], [-1.92, 3.27, 27.69], [-1.86, 5.43, 29.25], [-3.5, 0.47, 48.29], [-5.27, 0.47, 48.44], [-5.85, 5.35, 47.76], [-7.78, 5.35, 47.74], [-3.4, 5.35, 45.87], [-5.3, 5.35, 45.88], [-5.88, 3.73, 45.07], [-7.8, 3.73, 45.09], [-3.39, 0.47, 43.28], [-5.31, 0.47, 43.26], [-5.89, 5.35, 42.42], [-7.81, 5.35, 42.44], [-3.39, 5.35, 40.64], [-5.31, 5.35, 40.62], [-5.89, 3.73, 39.78], [-7.81, 3.73, 39.8], [-3.39, 0.47, 38.0], [-5.31, 0.47, 37.98], [-5.89, 5.35, 37.14], [-7.81, 5.35, 37.16], [-3.37, 5.35, 35.35], [-5.3, 5.35, 35.33], [-5.9, 3.74, 34.52], [-7.81, 3.72, 34.55], [-3.35, 0.48, 32.69], [-5.27, 0.47, 32.68], [-5.97, 5.35, 31.99], [-7.76, 5.35, 32.02], [-13.51, 0.47, 48.29], [-0.26, 0.47, 48.44], [-0.85, 5.35, 47.76], [-2.77, 5.35, 47.74], [-13.41, 5.35, 45.87], [-0.3, 5.35, 45.88], [-0.87, 3.73, 45.07], [-2.8, 3.73, 45.09], [-13.4, 0.47, 43.28], [-0.3, 0.47, 43.26], [-0.89, 5.35, 42.42], [-2.8, 5.35, 42.44], [-13.4, 5.35, 40.64], [-0.3, 5.35, 40.62], [-0.89, 3.73, 39.78], [-2.8, 3.73, 39.8], [-13.4, 0.47, 38.0], [-0.3, 0.47, 37.98], [-0.89, 5.35, 37.14], [-2.8, 5.35, 37.16], [-13.39, 5.35, 35.35], [-0.3, 5.35, 35.32], [-0.9, 3.72, 34.52], [-2.8, 3.72, 34.55], [-13.37, 0.47, 32.69], [-0.27, 0.46, 32.66], [-1.01, 5.35, 32.1], [-2.79, 5.35, 32.05], [-8.51, 0.47, 48.29], [-10.27, 0.47, 48.44], [-10.86, 5.35, 47.76], [-12.78, 5.35, 47.74], [-8.41, 5.35, 45.87], [-10.31, 5.35, 45.88], [-10.88, 3.73, 45.07], [-12.81, 3.73, 45.09], [-8.4, 0.47, 43.28], [-10.31, 0.47, 43.26], [-10.9, 5.35, 42.42], [-12.82, 5.35, 42.44], [-8.4, 5.35, 40.64], [-10.31, 5.35, 40.62], [-10.9, 3.73, 39.78], [-12.82, 3.73, 39.8], [-8.4, 0.47, 38.0], [-10.31, 0.47, 37.98], [-10.9, 5.35, 37.14], [-12.82, 5.35, 37.16], [-8.39, 5.35, 35.35], [-10.31, 5.35, 35.32], [-10.91, 3.72, 34.52], [-12.81, 3.73, 34.54], [-8.36, 0.46, 32.69], [-10.28, 0.49, 32.67], [-10.94, 5.35, 32.07], [-12.73, 5.35, 32.01], [-3.5, 3.73, 48.29], [-5.27, 3.73, 48.44], [-5.85, 2.1, 47.76], [-7.78, 2.1, 47.74], [-3.4, 2.1, 45.87], [-5.3, 2.1, 45.88], [-5.88, 0.47, 45.07], [-7.8, 0.47, 45.09], [-3.39, 3.73, 43.28], [-5.31, 3.73, 43.26], [-5.89, 2.1, 42.42], [-7.81, 2.1, 42.44], [-3.39, 2.1, 40.64], [-5.31, 2.1, 40.62], [-5.89, 0.47, 39.78], [-7.81, 0.47, 39.8], [-3.39, 3.73, 38.0], [-5.31, 3.73, 37.98], [-5.89, 2.1, 37.14], [-7.81, 2.1, 37.16], [-3.38, 2.1, 35.35], [-5.31, 2.1, 35.32], [-5.9, 0.46, 34.52], [-7.81, 0.48, 34.55], [-3.35, 3.71, 32.69], [-5.27, 3.73, 32.67], [-5.98, 2.1, 32.15], [-7.76, 2.1, 32.04], [-13.51, 3.73, 48.29], [-0.26, 3.73, 48.44], [-0.85, 2.1, 47.76], [-2.77, 2.1, 47.74], [-13.41, 2.1, 45.87], [-0.3, 2.1, 45.88], [-0.87, 0.47, 45.07], [-2.8, 0.47, 45.09], [-13.4, 3.73, 43.28], [-0.3, 3.73, 43.26], [-0.89, 2.1, 42.42], [-2.8, 2.1, 42.44], [-13.4, 2.1, 40.64], [-0.3, 2.1, 40.62], [-0.89, 0.47, 39.78], [-2.8, 0.47, 39.8], [-13.4, 3.73, 38.0], [-0.3, 3.73, 37.98], [-0.89, 2.1, 37.14], [-2.8, 2.1, 37.16], [-13.39, 2.1, 35.34], [-0.29, 2.1, 35.32], [-0.9, 0.48, 34.52], [-2.8, 0.48, 34.55], [-13.37, 3.72, 32.69], [-0.27, 3.74, 32.66], [-0.92, 2.1, 31.99], [-2.72, 2.1, 32.01], [-8.51, 3.73, 48.29], [-10.27, 3.73, 48.44], [-10.86, 2.1, 47.76], [-12.78, 2.1, 47.74], [-8.41, 2.1, 45.87], [-10.31, 2.1, 45.88], [-10.88, 0.47, 45.07], [-12.81, 0.47, 45.09], [-8.4, 3.73, 43.28], [-10.31, 3.73, 43.26], [-10.9, 2.1, 42.42], [-12.82, 2.1, 42.44], [-8.4, 2.1, 40.64], [-10.31, 2.1, 40.62], [-10.9, 0.47, 39.78], [-12.82, 0.47, 39.8], [-8.4, 3.73, 38.0], [-10.31, 3.73, 37.98], [-10.9, 2.1, 37.14], [-12.82, 2.1, 37.16], [-8.39, 2.1, 35.35], [-10.31, 2.1, 35.33], [-10.91, 0.48, 34.52], [-12.81, 0.47, 34.55], [-8.36, 3.74, 32.69], [-10.28, 3.71, 32.67], [-11.01, 2.1, 32.02], [-12.8, 2.1, 32.04]], "largest_force_eV_per_A": 0.031}, "run_times": ["structure search with the learned potential PET-MAD and D3 (264 atoms): 514 s on 16 vCPUs (AMD EPYC).", "r²SCAN+rVV10 potentials and edges of a bulk crystal in our DFT code, 2 runs (3 to 4 atoms): 3 to 4 s each on 16 vCPUs (AMD EPYC).", "HSE06 band edges of a bulk crystal in our DFT code, 2 runs (3 to 4 atoms): 6 to 8 s each on 16 vCPUs (AMD EPYC, Intel Xeon).", "r²SCAN+rVV10 relaxation of a slab in our DFT code, 3 runs (96 to 264 atoms): 90 to 1,579 s each on 16 vCPUs (AMD EPYC, Intel Xeon).", "r²SCAN+rVV10 single point of a slab in our DFT code, 3 runs (96 to 264 atoms): 58 to 761 s each on 16 vCPUs (AMD EPYC)."]}